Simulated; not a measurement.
{"formula": "Sc12Ni6Cu", "space_group": "Im-3", "property": "Bader charges", "method": {"name": "r²SCAN, with Bader's analysis of the density", "program": "our DFT code", "known_error": "In our tests on over 100 crystals, our DFT code's and VASP's mean charges of an element differed by 0.01 e in the median, and by about 0.3 e at most, in perchlorates, where our DFT code's match a calculation with all the electrons."}, "notes": ["A Bader charge is not an oxidation state: in a salt it's usually smaller, and in an alloy it also counts how the atoms share the space.", "Our own script averages the atoms' charges, and gives any maximum of the density on a bond between two like atoms of a non-metal or metalloid to those atoms.", "Electrons between the atoms, as in an electride, count as an atom's unless the density has a maximum there."], "caution": "The crystal's structure or ground state is in some doubt; see the notes after the results.", "structure": {"cell": {"a": 8.93}, "sites": [["Sc", "24g", 0, 0.1858, 0.295], ["Ni", "12e", 0.1316, 0, 0.5], ["Cu", "2a", 0, 0, 0]], "relaxed_in": "r²SCAN", "starting_structure": "a guess, made by putting other elements into a known structure and scaling its cell"}, "values": {"mean_charges_e": {"Sc": 1.23, "Ni": -1.89, "Cu": -2.55}, "mean_basin_volumes_Å3": {"Sc": 14.1, "Ni": 23.9, "Cu": 35.0}, "electrons_outside_the_atoms_per_formula_unit": 0.93}, "ground_state": {"method": "r²SCAN", "program": "our DFT code", "energy_above_hull_meV_per_atom": 58, "magnetic_order": "ferromagnetic", "kind_of_order_is_decided_in_this_method": false}, "notes_on_the_results": {"notes": ["The density has maxima away from the nuclei, whose 0.93 electrons per formula unit belong to no atom.", "The basins leave out 2% of the cell, where the density is under 0.001 electrons per bohr³ or belongs to no atom.", "The remaining notes are on the crystal's structure and ground state.", "The magnetic order is undecided, since the lowest states are too close to rank with confidence. DFT often gives a metal weak moments that the real one lacks, so this one's may not be real."]}, "run_times": {"this_property": ["Our DFT code, r²SCAN single point with Bader charges (19 atoms, 256 k-points, spin-polarised): 84 s on 16 vCPUs (Intel Xeon)."]}}